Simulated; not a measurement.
{"formula": "Fr3PtO4", "space_group": "I4/mmm", "property": "magnetic ordering temperature, exchange couplings and magnons", "method": {"name": "r²SCAN fit to collinear orders' energies, with a classical Monte Carlo", "program": "The DFT code and UppASD 6.0.2", "known_error": "On insulators in our tests, it came within a quarter of the measured ordering temperature for 8 of 17, and was mostly too high."}, "notes": ["The couplings are from the energies of collinear orders, with the relaxed crystal held. 12 runs were made, in cells of up to 32 atoms. The k-meshes have 27 to 63 points.", "The magnons are from linear spin-wave theory without anisotropy.", "The Curie–Weiss temperature is much rougher than an ordering temperature, and can have the wrong sign where couplings compete.", "A coupling's neighbours are the number of such pairs that an atom of its first site has, on average.", "With the same couplings, quantum spins S would have mean-field and Curie–Weiss temperatures (S + 1)/S times as large as these classical ones.", "The values leave out spin–orbit coupling.", "The remaining notes are on the crystal's structure and ground state.", "Nearly all the compounds of Fr from which the hull is built are copies of like elements' compounds, so a missing competing phase is likelier than usual.", "The magnetic orders were compared without spin–orbit coupling, which is strong on Pt, and can change which is lowest.", "r²SCAN can choose the wrong magnetic order, or give one to a crystal that really has none."], "caution": "The crystal's structure or ground state is in some doubt; see the notes after the results.", "values": {"neel_temperature_K": 56, "mean_field_temperature_K": 73, "curie_weiss_temperature_K": -77, "model_keeps_the_order": true, "magnon_bandwidth_meV": 13, "fastest_magnon_speed_km_per_s": 7.7, "mean_spins_with_what_they_induce_μB": {"Pt": 3.0}, "chief_couplings": [{"pair": "Pt–Pt", "distance_Å": 6.37, "neighbours": 8, "spins": "opposed", "J_meV": -2.44}, {"pair": "Pt–Pt", "distance_Å": 6.98, "neighbours": 4, "spins": "parallel", "J_meV": -0.05}, {"pair": "Pt–Pt", "distance_Å": 8.05, "neighbours": 2, "spins": "parallel", "J_meV": -0.16}]}, "structure": {"cell": {"a": 6.982, "c": 8.053}, "sites": [["Fr", "2a", 0, 0, 0], ["Fr", "4d", 0, 0.5, 0.25], ["Pt", "2b", 0, 0, 0.5], ["O", "8h", 0.3087, 0.3087, 0]], "relaxed_in": "r²SCAN", "starting_structure": "a guess, made by putting other elements into another crystal's structure, with its cell estimated from like compounds, by learned potentials and a fit to DFT's volumes"}, "ground_state": {"method": "r²SCAN", "program": "dft", "energy_above_hull_meV_per_atom": 0, "magnetic_order": "antiferromagnetic"}, "notes_on_the_results": {"notes": ["They are fitted to E = −Σ J e·e over pairs of unit vectors, so a positive J favours parallel spins. There are 3 couplings, out to 8.1 Å, which take in those of longer bonds. The fit misses the energies by 0.07 meV per spin, where those energies span 20 meV per spin.", "All of one atom's couplings add up to: Pt +19.0 meV. In such a sum each counts as positive where it favours this order. In the model, parallel spins lie 20 meV per spin above this order, with the structure held.", "In the model this order is stable against every small turn, so no spiral, canting or other order lies lower.", "The remaining notes are on the crystal's structure and ground state.", "Without a U, the gap in r²SCAN of a compound with moments on an open d shell can be several times too narrow."]}, "run_times": {"this_property": ["r²SCAN single point, 4 runs (16 atoms, spin-polarised): from 73 s (54 k-points) to 2.5 min (63 k-points) on 4 vCPUs (Intel Xeon), summing to 8.5 min.", "r²SCAN single point, 8 runs (spin-polarised): from 25 s (16 atoms, 63 k-points) to 1.9 min (32 atoms, 3×3×3 k-mesh) on 16 vCPUs, summing to 9.0 min.", "UppASD, classical Heisenberg Monte Carlo temperature scan with the model's ground state and spin waves (2 spins and 14 couplings per cell, supercells of some thousands of spins): 14 s on 16 vCPUs (Intel Xeon).", "Together these used 3.0 vCPU-hours."]}}